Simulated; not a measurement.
{"reaction": "WOCl4 + N2H4 → WO(NH2NH)Cl3 + HCl", "what": "Protolysis in the gas: the NH2NH of N2H4 takes the place of Cl on W, and that leaves with its H.", "about": "One reaction of two uncharged molecules in the gas. The first is a precursor for atomic layer or chemical vapour deposition, a fragment of one or the product of its earlier exchanges, and the other a co-reactant, etchant, by-product or radical that it may meet. Such reactions run where doses overlap, and are only analogues of those on a surface. The reaction was listed by rule, so the same pair may react faster in another way, and its molecules may never have been made. Each is taken as a monomer, though some, such as BH3 and many of Al's, dimerise. Formulas show which atoms are joined, and no multiple bonds.", "method": {"program": "PySCF 2.15.1, in Gaussian basis sets with density fitting. Elements beyond Kr have scalar-relativistic core potentials, and lighter ones no relativity.", "search": "The learned potential OrbMol-v2 searched each molecule's shapes, conformers and spins. It sought the path from random guesses with the bonds half made, and by drawing the free molecules together, and followed each saddle down on both sides. Isomers of one complex are taken to interconvert freely.", "structures": "The lowest few forms of each molecule and the lowest path's saddles were relaxed in ωB97X-D3(BJ), in def2-TZVP with def2-SVP on C and H. So were that path's intermediates, and the reactants' complex and the deepest one where the potential binds them by over 34 kJ/mol, in one whole spin. That functional also gave the harmonic vibrations (by finite differences), the dipoles, the Mayer bond orders and the Hirshfeld charges, whose free atoms are spherical, spin-restricted Hartree–Fock ones.", "energies": "Single points on those structures in def2-TZVPD, with no counterpoise correction. ωB97M-V is the main method, and each molecule has the spin that is lowest in it. Open shells are unrestricted, and so is a singlet saddle, pair's complex or molecule with a partly filled d shell, where ωB97X-D3(BJ) finds that lower. Those states were tested for stability only in that functional, from which the others start. The d⁰ molecules of Cr, Ru and Os were tested too, unless a doubt says otherwise, but are taken as open shells only where all four functionals prefer that by 8 kJ/mol or more, since exact exchange favours it. Other singlet molecules are restricted and untested. r²SCAN has no exact exchange, and usually puts barriers too low. Spin–orbit coupling is left out, but for the levels of free O, OH and halogen atoms, which are from separate first-order PBE0 runs in our DFT code.", "CCSD(T)": "On restricted Hartree–Fock orbitals with a frozen core, in def2-TZVPP, plus MP2's change on going to def2-QZVPP. It isn't extrapolated to a complete basis. Transition metals' outer s and p shells, and the d shells of Ga to Br and In to I, are correlated in these valence bases with no counterpoise correction, which overbinds their saddles and complexes (by up to 26 kJ/mol, or 39%, in a few tests in MP2).", "thermal_terms": "Ideal gases at 1 bar, of rigid rotors with unscaled harmonic vibrations, each in one conformer. The entropy of modes under about 100 cm⁻¹ is damped by Grimme's formula. All the methods share these terms.", "rates": "Transition-state theory from the free reactants over each saddle, with Eckart's tunnelling. That is in series with their meeting, as hard spheres 5 Å across, and with the products' parting, by detailed balance with such a meeting (or for a single product, with its falling apart at kT/h). They're forward rates, in the limit of high pressure, with any complex in a steady state. An error of 10 kJ/mol changes one eightfold at 300 °C. The shared entropies' error can be tenfold too, and isn't in the spread."}, "known_errors": ["Against measurements on small molecules, ωB97M-V missed three of our five marks. Its reaction enthalpies are off by 7 kJ/mol on average (8%) in 27 cases with no transition metal, which passed, and by 20 (24%) in 14 with one, which missed. Its 16 rates of abstraction are off threefold on average, which passed. Its 12 other rates are off twentyfold, and their changes between like cases by 106%, which missed. The worst are its only two of transition metals: Ti(NMe2)4 with NH3 is ten million times too slow, for no known reason, and Fe(CO)4 with H2, which changes spin, 20,000 times too fast. Its 20 activation energies are off by 7 kJ/mol (42%), which missed. In that order CCSD(T), which lacks that Ti case, is off by 6%, 16%, elevenfold, eightfold and 21%. Four more cases have no calculated rate. Nearly all the rates are of silanes and germanes, and none is of Mo, W, Ru, Rh or Ir, nor of an exchange between centres, a silylation, an addition to an oxo or a transfer of O.", "In 47 random cases with a rate, most of them small, a separate search from other random starts gave one over ten times higher in 1 (2%), by 300,000 times, and over ten times lower in 2.", "DFT refines only the potential's lowest saddle for a stage, unless that fails. "], "molecules": {"WOCl4": {"spin": "singlet", "reacting_bonds": ["W–Cl 2.28 Å, order 1.10"], "charges_e": ["W +0.69"], "dipole_D": 0.46, "symmetry_number": 4}, "N2H4": {"spin": "singlet", "reacting_bonds": ["H–N 1.02 Å, order 0.99"], "dipole_D": 2.04, "symmetry_number": 2}, "WO(NH2NH)Cl3": {"spin": "singlet", "reacting_bonds": ["W–N 1.97 Å, order 1.00; summed over that group's 2 donor atoms, 1.53"], "charges_e": ["W +0.64"], "dipole_D": 7.17, "symmetry_number": 1}, "HCl": {"spin": "singlet", "reacting_bonds": ["H–Cl 1.28 Å, order 0.99"], "dipole_D": 1.26, "symmetry_number": 1}}, "reaction_enthalpy_at_298_K_kJ_mol": {"ωB97M-V": -35.2, "PW6B95-D3(BJ)": -29.5, "PBE0-D3(BJ)": -29.8, "r²SCAN-D4": -26.0, "CCSD(T)": -39.6, "range": "13.6 kJ/mol, 42% of their mean size", "signs": "agree"}, "of_which_zero_point_kJ_mol": -8.3, "reaction_entropy_at_298_K_J_mol_K": -22.1, "ωB97M-V_reaction_free_energy_at_1_bar_kJ_mol": {"100 °C": -27.0, "200 °C": -25.1, "300 °C": -23.5, "400 °C": -22.0}, "paths": [{"whole_spin": "singlet", "tries": 248, "path": "The lowest found. A lower one may exist.", "stages": [{"saddle_between": "the reactants' complex and the products' complex, by descents in DFT", "imaginary_mode_cm-1": "701i", "enthalpy_over_the_free_reactants_at_298_K_kJ_mol": {"ωB97M-V": -20.2, "PW6B95-D3(BJ)": -11.6, "PBE0-D3(BJ)": -19.2, "r²SCAN-D4": -20.8, "CCSD(T)": -24.7, "range": "13.1 kJ/mol, 68% of their mean size", "signs": "agree"}, "of_which_zero_point_kJ_mol": -5.7, "entropy_at_298_K_J_mol_K": -177.5, "parting": ["W–Cl 2.81 Å, order 0.36", "H–N 1.42 Å, order 0.26"], "forming": ["W–N 2.09 Å, order 0.76; summed over that group's 2 donor atoms, 1.35", "H–Cl 1.45 Å, order 0.67"], "charge_on_the_first_reactants_atoms_e": -0.4, "structure_Å": "W 0.00 0.00 0.00; Cl 0.61 2.22 -1.60; Cl 0.25 -1.17 -2.05; Cl 0.60 1.45 1.76; Cl 2.19 -0.66 0.23; O -0.85 -1.17 0.83; N -1.73 1.28 0.10; H -1.58 2.29 0.13; H -2.49 0.95 0.68; N -1.58 0.71 -1.16; H -0.66 1.57 -1.81; H -2.33 0.09 -1.45"}], "lowest_complexes_found": [{"what": "the reactants' complex", "enthalpy_over_the_free_reactants_at_298_K_kJ_mol": {"ωB97M-V": -101.8, "PW6B95-D3(BJ)": -96.0, "PBE0-D3(BJ)": -97.8, "r²SCAN-D4": -97.6, "range": "5.8 kJ/mol, 6% of their mean size", "signs": "agree"}, "entropy_at_298_K_J_mol_K": -154.3, "parting": ["W–Cl 2.31 Å, order 1.05", "H–N 1.02 Å, order 0.98"], "forming": ["W–N 2.41 Å, order 0.38; summed over that group's 2 donor atoms, 0.41", "H–Cl 2.64 Å, order 0.02"], "charge_on_the_first_reactants_atoms_e": -0.18}]}], "rates": {"°C": [100, 200, 300, 400], "log10_rate_constant_cm3_per_molecule_and_s": {"ωB97M-V": [-12.9, -13.3, -13.5, -13.6], "PW6B95-D3(BJ)": [-14.1, -14.2, -14.3, -14.3], "PBE0-D3(BJ)": [-13.0, -13.4, -13.6, -13.7], "r²SCAN-D4": [-12.8, -13.2, -13.4, -13.5], "CCSD(T)": [-12.2, -12.8, -13.1, -13.2], "range": [1.9, 1.4, 1.2, 1.1]}, "ωB97M-V_log10_chance_per_collision": [-3.5, -3.9, -4.2, -4.3], "ωB97M-V_limited_at_300_°C_by": "a saddle", "ωB97M-V_tunnelling_factor_at_the_highest_saddle": [1.0, 1.0, 1.0, 1.0]}, "doubts": ["Some of these results are doubtful; see the notes after them."], "notes_on_the_results": {"doubts": ["Its highest saddle lies below the free reactants in electronic energy, where transition-state theory overstates the rate. No barrier was sought on the way into the complex before it."]}, "run_times": ["search over shapes, conformers and spins, with the learned potential OrbMol-v2, 4 runs (2 to 10 atoms): 10 to 47 s each on 4 vCPUs (AMD EPYC).", "ωB97X-D3(BJ) relaxations and vibrations, and single points in four functionals, in PySCF, 2 runs (6 to 10 atoms): 356 to 1,648 s each on 8 vCPUs (AMD EPYC).", "ωB97X-D3(BJ) relaxations and vibrations, and single points in four functionals, in PySCF, 2 runs (2 to 6 atoms): 8 to 35 s each on 4 vCPUs (AMD EPYC).", "search for a reaction's path, with the learned potential OrbMol-v2, 2 runs (12 atoms): 301 to 543 s each on 16 vCPUs (AMD EPYC).", "ωB97X-D3(BJ) saddle search and vibrations, and single points in four functionals, in PySCF (12 atoms): 2,541 s on 16 vCPUs (AMD EPYC).", "ωB97X-D3(BJ) relaxation of a complex, its vibrations, and single points in four functionals, in PySCF (12 atoms): 827 s on 16 vCPUs (AMD EPYC).", "CCSD(T) in a triple-zeta basis, and MP2 in that and a quadruple-zeta one, in PySCF (12 atoms): 1,931 s on 32 vCPUs (AMD EPYC).", "CCSD(T) in a triple-zeta basis, and MP2 in that and a quadruple-zeta one, in PySCF (6 atoms): 892 s on 8 vCPUs (AMD EPYC).", "CCSD(T) in a triple-zeta basis, and MP2 in that and a quadruple-zeta one, in PySCF, 2 runs (2 to 6 atoms): 4 to 22 s each on 4 vCPUs (AMD EPYC).", "CCSD(T) in a triple-zeta basis, and MP2 in that and a quadruple-zeta one, in PySCF (10 atoms): 1,422 s on 16 vCPUs (Intel Xeon)."]}